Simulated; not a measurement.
{"formula": "TlZr2(PO4)3", "space_group": "R-3c", "property": "lattice thermal conductivity", "of": {"temperature_K": 300}, "method": {"name": "the phonons' Boltzmann equation with three-phonon, four-phonon and isotope scattering, and wave-like tunnelling between branches, on forces from r²SCAN", "program": "The DFT code, and phono3py 4.13, with our own scripts for the force constants, the four-phonon rates and the isotopes' scattering", "known_error": "In our test of r²SCAN near 300 K on 44 crystals that are bonded in three dimensions, it lay typically 13% above single crystals' measured values and 50% above polycrystals', and one in ten was off by a factor of 2. Our first tests had four-phonon rates from the quartic constants alone. With this record's method, on r²SCAN's or r²SCAN+rVV10's forces from the DFT code, 68 crystals' conductivities near 300 K lay a median of 12% above their measured values, and missed them by a factor of 1.3 on average. Most of those have no molecular ion."}, "notes": ["The crystal is taken as perfectly ordered, and any mixing of its elements on one kind of site, as in a solid solution, would usually lower the conductivity, and greatly if their masses differ widely.", "The conductivity is a mean over directions, for the perfect lattice as it is at 0 K, whether or not that survives to this temperature.", "The force constants were fitted to the forces in 40 randomly displaced supercells, with Born charges found by perturbation theory with r²SCAN.", "The strongest bonds set the cubic forces' share, which says little of a loosely held atom.", "The carriers' medians are weighted by the heat that each mode carries, and that of the free path needn't be the product of the other two. These medians follow whichever modes still carry the heat, so more scattering can raise them.", "Branches are counted from the lowest at each wavevector.", "The phonons' mesh has 225 wavevectors, and a listed mode's share of the heat is that of all its equivalent wavevectors together. The modes nearest Γ also stand for the longer waves that the mesh misses, so their shares, and those of the lowest frequencies, depend on the mesh.", "Tunnelling between branches is in the conductivity, and is left out of the shares of the heat and of the medians.", "Wavevectors q are in the reciprocal axes of the conventional cell.", "The vibrations are calculated without spin–orbit coupling, which can shift them with such heavy atoms.", "The remaining notes are on the crystal's structure and ground state.", "The gap in r²SCAN is typically 20 to 30% too narrow, by our tests.", "With spin–orbit coupling a gap in r²SCAN is usually too narrow, so it needn't be nearer the real one than the gap without."], "structure": {"cell": {"a": 8.724, "c": 24.451}, "sites": [["Tl", "6b", 0, 0, 0], ["Zr", "12c", 0, 0, 0.1509], ["P", "18e", 0.285, 0, 0.25], ["O", "36f", 0.0264, 0.2016, 0.9009], ["O", "36f", 0.0525, 0.2132, 0.2006]], "relaxed_in": "r²SCAN", "starting_structure": "a guess, made by putting other elements into another crystal's structure, and relaxing or resizing it with learned potentials"}, "values": {"conductivity_W_per_m_K": 1.5, "conductivity_by_axis_W_per_m_K": {"a": 1.4, "b": 1.4, "c": 1.6}, "isotopically_pure_conductivity_W_per_m_K": 1.5, "conductivity_in_100_nm_grains_W_per_m_K": 1.4, "conductivity_by_axis_within_one_100_nm_grain_W_per_m_K": {"a": 1.4, "b": 1.4, "c": 1.5}, "frequency_below_which_heat_is_carried_in_100_nm_grains_cm-1": {"50%": 122, "90%": 317}, "percent_of_heat_by_the_lowest_three_branches_in_100_nm_grains": 3, "lattice_thermal_diffusivity_mm2_per_s": 0.79, "isochoric_heat_capacity_MJ_per_m3_K": 1.87, "heat_carriers": {"median_free_path_nm": 2.1, "median_speed_km_per_s": 2.3, "median_lifetime_ps": 0.99, "percent_of_heat_capacity_that_carries_half_the_heat": 6.0}, "frequency_below_which_heat_is_carried_cm-1": {"50%": 118, "90%": 313}, "percent_of_heat_by_frequency_cm-1": {"0 to 50": 16, "50 to 100": 27, "100 to 150": 17, "150 to 200": 17, "200 to 250": 11, "250 to 300": 1, "300 to 350": 4, "350 to 400": 4, "over 400": 3}, "percent_of_heat_by_branch": {"1": 2, "2": 2, "3": 0, "4": 0, "5": 10, "6": 3, "7 to 108": 83}, "modes_that_carry_the_most_heat": [{"branch": 5, "at": "q = (1/5, 0, 0)", "equivalent_wavevectors": 6, "frequency_cm-1": 34, "speed_km_per_s": 3.1, "lifetime_ps": 5.5, "percent_of_heat": 2.6}, {"branch": 8, "at": "q = (1/5, 0, 0)", "equivalent_wavevectors": 6, "frequency_cm-1": 66, "speed_km_per_s": 5.5, "lifetime_ps": 1.7, "percent_of_heat": 2.6}, {"branch": 5, "at": "q = (0, 0, 1/3)", "equivalent_wavevectors": 2, "frequency_cm-1": 31, "speed_km_per_s": 6.4, "lifetime_ps": 5.6, "percent_of_heat": 1.7}, {"branch": 5, "at": "q = (1/5, 0, 1/3)", "equivalent_wavevectors": 6, "frequency_cm-1": 38, "speed_km_per_s": 2.5, "lifetime_ps": 6.5, "percent_of_heat": 1.6}, {"branch": 7, "at": "q = (1/5, 1/5, 4/3)", "equivalent_wavevectors": 12, "frequency_cm-1": 65, "speed_km_per_s": 3.4, "lifetime_ps": 2.0, "percent_of_heat": 1.2}, {"branch": 8, "at": "q = (0, 1/5, 1)", "equivalent_wavevectors": 6, "frequency_cm-1": 67, "speed_km_per_s": 4.0, "lifetime_ps": 2.6, "percent_of_heat": 1.1}, {"branch": 5, "at": "q = (0, 1/5, 2/3)", "equivalent_wavevectors": 6, "frequency_cm-1": 44, "speed_km_per_s": 2.9, "lifetime_ps": 4.1, "percent_of_heat": 1.0}, {"branch": 13, "at": "q = (1/5, 1/5, 1)", "equivalent_wavevectors": 12, "frequency_cm-1": 89, "speed_km_per_s": 4.0, "lifetime_ps": 1.2, "percent_of_heat": 1.0}], "heat_capacity_weighted_anharmonic_linewidth_percent_of_frequency": 3.4, "cubic_forces_at_classical_thermal_displacements_percent_of_harmonic": 13, "four_phonon_percent_of_heat_carrying_phonons_scattering": 10, "tunnelling_percent_of_conductivity": 39}, "ground_state": {"method": "r²SCAN", "program": "dft", "energy_above_hull_meV_per_atom": 0, "magnetic_order": "none"}, "notes_on_the_results": {"notes": ["The isotopes' scattering is by Tamura's formula, with each atom's density of modes from our own sum over 9,259 wavevectors, in place of phono3py's widths.", "The four-phonon rates are our own sum of the golden rule. Beside the quartic constants, their amplitude has the cubic ones in second order, which cancel much of the quartic term where stiff bonds swing.", "Resonances, which the three-phonon rates already count, are subtracted from the four-phonon ones, and a rate that then falls below zero is set to zero.", "The conductivity along c may not be converged, since the mesh of phonons has no more wavevectors along c than the coarser one that checks it.", "The conductivity would be 7% higher without four-phonon scattering, and unchanged in the relaxation-time approximation.", "Our own correction for the longest sound waves, which phono3py's mesh samples poorly, gives 2% of the conductivity.", "The grains' walls are taken to scatter every phonon. The conductivity in grains includes 0.58 W/(m K) of tunnelling, which was calculated again with the walls' scattering added to the modes' widths. The values by axis within one grain include tunnelling.", "Tunnelling isn't calculated again for the mean values without four-phonon scattering and with one isotope of each element, but is held at 0.58 W/(m K).", "By the fitted force constants, the lowest optical mode at Γ is 26 cm⁻¹, moving the atoms mostly perpendicular to c, with 96% of its kinetic energy on Tl; and the lowest mode of the waves that double the cell, at q = (0, 1/2, 1), is 20 cm⁻¹, moving the atoms mostly perpendicular to c, with 96% of its kinetic energy on Tl. Under 40 cm⁻¹ the fit can be off by tens of cm⁻¹, and can hide a weak instability. A mode can be low because its atoms are heavy, so these shares needn't show which atom is held most loosely.", "A separate calculation of its harmonic spectrum, by frozen waves, found no imaginary mode at its own wavevectors."]}, "run_times": {"this_property": ["Drawing of randomly displaced supercells: 3 s on 4 vCPUs (Intel Xeon).", "r²SCAN single point, 44 runs: from 8 s (108 atoms, 4 k-points) to 66 s (180 atoms, 4 k-points) on 16 vCPUs, summing to 21 min.", "r²SCAN DFPT permittivity and Born charges with their ground state (36 atoms, 25 k-points, further k-points of its own for the field's response): 27 s on 16 vCPUs (Intel Xeon).", "phono3py and our own script, phonon Boltzmann transport with three-phonon scattering and randomly sampled four-phonon processes, after a fit of force constants to given forces (36 atoms, 225 three-phonon q-points): 13 min on 16 vCPUs (Intel Xeon).", "Together these used 9.4 vCPU-hours."]}}